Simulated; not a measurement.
{"subject": "Segregation of Re to the Σ3 (112)[1-10] symmetric tilt boundary of Cu (fcc)", "series": ["Guests at the Σ3 (112)[1-10] symmetric tilt boundary of Cu (fcc), in which the guest changes", "Re at the grain boundaries of Cu (fcc), in which the boundary changes", "Re at the Σ3 (112)[1-10] symmetric tilt boundary of fcc metals, in which the host changes"], "method": "Plane-wave PAW r²SCAN, at a cutoff of 450 eV, with no spin–orbit coupling, zero-point energy or entropy. The periodic cell has 232 sites and one guest for every 0.63 nm² of the boundary, 8.0 Å from its images. Its size is fixed, and its second boundary, whose atoms are held, is 21.3 Å away. The learned potential PET-MAD proposed forms at the boundary from 25 starts. r²SCAN relaxed 7 of those forms, mostly the likeliest to be lowest. The perfect crystal, in a cell of 108 sites, was searched likewise. The starts had the guest both on sites and in holes, and an atom that it replaces goes to the perfect crystal. A guest beside a vacancy wasn't tried, and a large one may lie lower there. Relaxations ran to 0.015 eV/Å, looser than the program's default, on 6 k-points with a Gaussian smearing of 0.25 eV. Each energy is a single point on 21 k-points, at a smearing of 0.15 eV, with a search for lower electronic states, extrapolated to no smearing. In those the program solves a few k-points and interpolates to the rest, which isn't its default, and the search's trials take a coarser mesh. The other cells' meshes are about as dense. The other methods are such single points on r²SCAN's lowest structures, scaled to their own volume of Cu: PBEsol (360 eV, lengths × 0.9964) and RPBE (360 eV, lengths × 1.0269). Neighbours are an element's atoms up to 1.25 times as far as its nearest. A segregation energy is a form's energy less that of the guest's lowest form in the perfect crystal, so a negative one means that the boundary binds it. Whether the guest would dissolve or precipitate isn't tested.", "known_errors": "In our tests on 14 cases in metals, twice the area moved the lowest segregation energy by 0.04 eV on average (6% of the mean size, and at most 0.20 eV), and the change in the work of separation by 0.05 eV on average (5% of the mean size, and at most 0.39 eV). Harder searches on other potentials found a form over 0.05 eV lower, in the bulk or at the boundary, in none of 40 random cases, and on the faces in 1 of 40.", "lab_check": "This sort missed its lab check, of segregation energies in metals. Differences between guests' enthalpies in one metal were off by 0.43 eV, or 139% of their measured size. The median of three of our higher-energy boundaries stood for a polycrystal. Ours is the lowest site's energy at 0 K, while a measurement is made hot, and averages over many sites.", "clean_boundary": {"method": "r²SCAN", "crystal": "fcc", "sigma": 3, "disorientation_deg": 60.0, "energy_J_m2": 0.657, "excess_volume_A": 0.1, "work_of_separation_J_m2": 2.94, "roomiest_hole_radius_A": 1.91, "roomiest_hole_radius_in_the_bulk_A": 1.79, "repeat_in_coincidence_cells": 1, "found_by": "A search of 1,000 trials on interatomic potentials, ranked by the learned PET-MAD, varied the grains' slide, the boundary's number of atoms and its repeat, at the crystal's composition. r²SCAN relaxed the lowest candidates, and this is the lowest of those that ended soundly, or the simplest that ties with it."}, "in_the_perfect_crystal": [{"form": "in place of Cu", "r²SCAN": {"site_without_the_guest": {"neighbours": "12 Cu at a mean 2.53 Å", "Voronoi_volume_A3": 11.4}, "guest_to_neighbours_A": {"Cu": [2.56, 2.56, 2.56, 2.56, 2.56, 2.56, 2.56, 2.56, 2.56, 2.56, 2.56, 2.56]}, "guest_Voronoi_volume_A3": 11.8, "largest_move_of_the_host_A": 0.03, "guest_Bader_charge_e": 0.0, "guest_Hirshfeld_moment_muB": 0.0}, "PBEsol": {"guest_Hirshfeld_moment_muB": 0.0}, "RPBE": {"guest_Hirshfeld_moment_muB": 0.0}}], "at_the_boundary": [{"form": "in place of Cu, 1.6 Å from the plane (the roomiest site)", "such_places_per_nm2": 6.39, "r²SCAN": {"site_without_the_guest": {"neighbours": "13 Cu at a mean 2.60 Å", "Voronoi_volume_A3": 12.1}, "guest_to_neighbours_A": {"Cu": [2.55, 2.55, 2.55, 2.55, 2.6, 2.6, 2.62, 2.62, 2.64, 2.64, 2.66, 2.73, 2.73]}, "guest_Voronoi_volume_A3": 12.3, "largest_move_of_the_host_A": 0.15, "guest_Bader_charge_e": 0.01, "guest_Hirshfeld_moment_muB": 0.0, "segregation_energy_eV": -0.15}, "PBEsol": {"guest_Hirshfeld_moment_muB": 0.0}, "RPBE": {"guest_Hirshfeld_moment_muB": 0.0}}, {"form": "in place of Cu, 3.2 Å from the plane", "such_places_per_nm2": 6.39, "r²SCAN": {"site_without_the_guest": {"neighbours": "13 Cu at a mean 2.61 Å", "Voronoi_volume_A3": 12.0}, "guest_to_neighbours_A": {"Cu": [2.5, 2.5, 2.53, 2.55, 2.55, 2.58, 2.58, 2.66, 2.67, 2.71, 2.71, 2.78, 2.87]}, "guest_Voronoi_volume_A3": 12.4, "largest_move_of_the_host_A": 0.08, "guest_Bader_charge_e": 0.03, "guest_Hirshfeld_moment_muB": 0.0, "segregation_energy_eV": -0.11}}, {"form": "in place of Cu, 0.9 Å from the plane", "such_places_per_nm2": 6.39, "r²SCAN": {"site_without_the_guest": {"neighbours": "12 Cu at a mean 2.58 Å", "Voronoi_volume_A3": 12.0}, "guest_to_neighbours_A": {"Cu": [2.51, 2.51, 2.51, 2.55, 2.55, 2.57, 2.57, 2.63, 2.71, 2.71, 2.8, 2.8, 3.01]}, "guest_Voronoi_volume_A3": 12.6, "largest_move_of_the_host_A": 0.15, "guest_Bader_charge_e": 0.04, "guest_Hirshfeld_moment_muB": 0.0, "segregation_energy_eV": -0.05}}, {"form": "in place of Cu, 3.2 Å from the plane", "such_places_per_nm2": 6.39, "r²SCAN": {"site_without_the_guest": {"neighbours": "12 Cu at a mean 2.52 Å", "Voronoi_volume_A3": 11.3}, "guest_to_neighbours_A": {"Cu": [2.51, 2.51, 2.53, 2.53, 2.55, 2.55, 2.55, 2.55, 2.56, 2.56, 2.57, 2.66]}, "guest_Voronoi_volume_A3": 11.8, "largest_move_of_the_host_A": 0.16, "guest_Bader_charge_e": 0.0, "guest_Hirshfeld_moment_muB": 0.0, "segregation_energy_eV": -0.02}}, {"form": "in place of Cu, 2.0 Å from the plane", "such_places_per_nm2": 6.39, "r²SCAN": {"site_without_the_guest": {"neighbours": "12 Cu at a mean 2.52 Å", "Voronoi_volume_A3": 11.3}, "guest_to_neighbours_A": {"Cu": [2.53, 2.53, 2.54, 2.55, 2.55, 2.55, 2.55, 2.55, 2.56, 2.56, 2.57, 2.57]}, "guest_Voronoi_volume_A3": 11.8, "largest_move_of_the_host_A": 0.11, "guest_Bader_charge_e": 0.01, "guest_Hirshfeld_moment_muB": 0.0, "segregation_energy_eV": 0.03}}, {"form": "in place of Cu, 2.5 Å from the plane", "such_places_per_nm2": 6.39, "r²SCAN": {"site_without_the_guest": {"neighbours": "11 Cu at a mean 2.51 Å", "Voronoi_volume_A3": 11.7}, "guest_to_neighbours_A": {"Cu": [2.46, 2.51, 2.52, 2.56, 2.56, 2.56, 2.56, 2.56, 2.56, 2.59, 2.59]}, "guest_Voronoi_volume_A3": 12.2, "largest_move_of_the_host_A": 0.15, "guest_Bader_charge_e": 0.04, "guest_Hirshfeld_moment_muB": 0.0, "segregation_energy_eV": 0.08}}, {"form": "in place of Cu, 0.9 Å from the plane (the tightest site)", "such_places_per_nm2": 6.39, "r²SCAN": {"site_without_the_guest": {"neighbours": "12 Cu at a mean 2.51 Å", "Voronoi_volume_A3": 11.0}, "guest_to_neighbours_A": {"Cu": [2.5, 2.5, 2.51, 2.51, 2.52, 2.52, 2.54, 2.54, 2.54, 2.55, 2.56, 2.7]}, "guest_Voronoi_volume_A3": 11.6, "largest_move_of_the_host_A": 0.31, "guest_Bader_charge_e": 0.01, "guest_Hirshfeld_moment_muB": 0.0, "segregation_energy_eV": 0.22}}], "lowest_form": {"segregation_energy_eV": {"r²SCAN": -0.15, "PBEsol": -0.16, "RPBE": -0.08}, "agreement": "The methods agree on the sign. In r²SCAN, PBEsol and RPBE the boundary binds the guest. They span 0.08 eV, or 50% of the largest."}, "cohesion": {"method": "The cell is parted at the weakest cut that was found for the clean boundary (others may be as weak) by 13 Å of vacuum, with a dipole correction, and relaxed. The change in the work of separation is the guest's energy on the faces less that in its lowest form at the boundary (Rice and Wang's measure), so a positive one strengthens it and a negative one embrittles it. This is ideal brittle parting, with no plasticity, and it matters only as far as the guest gathers there. r²SCAN relaxed 4 of the potential's forms on the faces.", "lab_check": "This sort passed its lab check, of the sign of a guest's effect on cohesion in metals. Most of those measurements are loose, and the size of the change is unchecked.", "with_the_guest_in_its_lowest_form_on_or_just_under_either_face": {"form": "in place of Cu, 2.0 Å beneath the outermost plane of a face", "r²SCAN": {"site_without_the_guest": {"neighbours": "12 Cu at a mean 2.52 Å", "Voronoi_volume_A3": 11.2}, "guest_to_neighbours_A": {"Cu": [2.47, 2.47, 2.54, 2.55, 2.55, 2.55, 2.56, 2.56, 2.59, 2.59, 2.59, 2.59]}, "guest_Voronoi_volume_A3": 11.7, "largest_move_of_the_host_A": 0.14, "guest_Bader_charge_e": 0.04, "guest_Hirshfeld_moment_muB": 0.0, "change_in_work_function_eV": -0.1, "segregation_energy_eV": -0.04}, "PBEsol": {"guest_Hirshfeld_moment_muB": 0.0}, "RPBE": {"guest_Hirshfeld_moment_muB": 0.0}, "change_in_work_of_separation_eV_per_guest": {"r²SCAN": 0.11, "PBEsol": 0.12, "RPBE": 0.05}, "at_this_coverage": {"r²SCAN": {"J_m2": 0.03, "percent_of_the_clean_work": 1.0}}, "agreement": "In r²SCAN and PBEsol it raises the work of separation of the boundary. In RPBE the value is within 0.05 eV of zero. They span 0.07 eV, or 58% of the largest."}, "with_the_guest_left_where_that_cut_finds_it": {"form": "in place of Cu, 0.6 Å beneath the outermost plane of a face, though open to the vacuum", "r²SCAN": {"site_without_the_guest": {"neighbours": "9 Cu at a mean 2.51 Å"}, "guest_to_neighbours_A": {"Cu": [2.51, 2.51, 2.53, 2.53, 2.53, 2.53, 2.54, 2.54, 2.55]}, "largest_move_of_the_host_A": 0.12, "guest_Bader_charge_e": 0.04, "guest_Hirshfeld_moment_muB": 1.58, "change_in_work_function_eV": 0.1, "segregation_energy_eV": 0.59}, "PBEsol": {"guest_Hirshfeld_moment_muB": 0.0}, "RPBE": {"guest_Hirshfeld_moment_muB": 1.35}, "change_in_work_of_separation_eV_per_guest": {"r²SCAN": 0.73, "PBEsol": 0.85, "RPBE": 0.79}, "at_this_coverage": {"r²SCAN": {"J_m2": 0.19, "percent_of_the_clean_work": 6.4}}, "agreement": "The methods agree on the sign. In r²SCAN, PBEsol and RPBE it raises the work of this parting, which isn't the easiest. They span 0.12 eV, or 14% of the largest."}}, "structure": {"about": "The lowest form at the boundary, relaxed in r²SCAN, in Å, from the guest outwards. The boundary is normal to z.", "cell": [[5.057, 6.193, 0.0], [-5.057, 6.193, 0.0], [0.0, 0.0, 42.538]], "atoms": "Re 0.00 0.00 0.00; Cu 1.29 -2.15 0.46; Cu -1.29 -2.15 0.46; Cu -2.55 0.03 0.00; Cu 2.55 0.03 0.00; Cu 1.28 1.77 1.42; Cu -1.28 1.77 1.42; Cu 1.27 2.07 -0.98; Cu -1.28 2.07 -0.97; Cu -1.26 0.00 -2.32; Cu 1.26 0.00 -2.32; Cu 0.00 -2.07 -1.67; Cu 1.26 -0.48 2.37; Cu -1.27 -0.48 2.37; Cu 0.00 -2.59 2.51; Cu 2.53 -2.05 -1.68; Cu -2.53 -2.05 -1.68; Cu 0.00 2.07 -3.14; Cu 0.00 1.31 3.58; Cu 1.26 4.10 0.46; Cu -1.26 4.10 0.46; Cu 0.00 3.60 2.51; Cu 2.52 -2.59 2.52; Cu -2.53 -2.59 2.52; Cu 1.26 -4.15 -0.98; Cu -1.26 -4.15 -0.98; Cu 3.79 -0.01 -2.32; Cu -3.79 -0.01 -2.32; Cu 0.00 4.14 -1.67; Cu 3.79 -0.50 2.42; Cu 2.53 2.06 -3.14; Cu -2.53 2.06 -3.14; Cu -3.80 -0.50 2.42; Cu -1.26 -2.07 -3.85; Cu 1.26 -2.07 -3.85; Cu 0.00 -0.01 -4.55; Cu 2.53 1.31 3.58; Cu -2.54 1.31 3.58; Cu -0.01 -0.87 4.76; Cu 1.26 -4.46 1.43; Cu -1.26 -4.46 1.43; Cu 0.00 -4.14 -3.14; Cu -2.53 -0.01 -4.54; Cu 2.53 -0.01 -4.54; Cu 2.52 -0.86 4.76; Cu -2.53 -0.86 4.76; Cu 1.26 -2.96 4.55; Cu -1.27 -2.96 4.55; Cu 1.26 3.24 4.54; Cu -1.27 3.24 4.54; Cu -1.27 4.13 -3.84; Cu 1.27 4.13 -3.84; Cu -1.26 2.05 -5.31; Cu 1.26 2.05 -5.31; Cu 1.26 1.08 5.76; Cu -1.27 1.08 5.76; Cu 0.00 -4.88 3.59; Cu 0.00 -6.17 -0.01; Cu 0.00 -2.08 -6.03; Cu -2.53 -2.08 -6.03; Cu -1.26 -4.15 -5.32; Cu 2.53 -2.08 -6.03; Cu 1.26 -4.15 -5.32; Cu -1.26 -0.02 -6.75; Cu 1.27 -0.02 -6.75; Cu 3.79 1.08 5.78; Cu -3.80 1.08 5.78; Cu -0.01 5.33 4.78; Cu 1.26 -1.01 7.10; Cu -1.27 -1.01 7.10; Cu 0.00 4.11 -6.02; Cu 0.00 -3.08 6.61; Cu 0.00 3.13 6.61; Cu 0.00 6.18 -4.54; Cu 2.53 -3.08 6.61; Cu -2.53 -3.08 6.61; Cu -3.79 -0.02 -6.75; Cu 3.80 -0.02 -6.75; Cu 0.00 2.04 -7.51; Cu 0.00 1.02 7.96; Cu 3.79 -1.01 7.11; Cu -3.79 -1.01 7.11; Cu -2.52 2.04 -7.50; Cu 2.53 2.04 -7.50; Cu 2.52 1.02 7.96; Cu -2.53 1.02 7.96; Cu -1.26 -2.09 -8.21; Cu 1.27 -2.09 -8.21; Cu 0.00 -4.16 -7.50; Cu 0.01 -0.03 -8.94; Cu -1.26 4.10 -8.21; Cu 1.27 4.10 -8.21; Cu -2.52 -0.03 -8.94; Cu 2.53 -0.03 -8.94; Cu 1.26 3.09 8.73; Cu -1.26 3.09 8.73; Cu 1.26 -3.10 8.73; Cu -1.27 -3.10 8.73; Cu 0.00 -1.03 9.36; Cu 0.00 -5.17 7.96; Cu -2.53 -1.04 9.36; Cu 2.53 -1.04 9.36; Cu -1.26 2.03 -9.70; Cu 1.27 2.03 -9.70; Cu 1.26 1.02 10.15; Cu -1.26 1.02 10.15; Cu 0.01 -2.11 -10.39; Cu -1.26 -4.17 -9.70; Cu 1.27 -4.17 -9.70; Cu 0.00 5.16 9.36; Cu 0.01 6.16 -8.94; Cu 3.79 1.02 10.15; Cu -3.79 1.02 10.15; Cu -2.52 -2.11 -10.39; Cu 2.54 -2.11 -10.39; Cu 0.01 4.09 -10.39; Cu -1.26 -0.04 -11.13; Cu 1.27 -0.04 -11.13; Cu 0.00 3.09 10.89; Cu 0.00 -3.10 10.89; Cu -2.53 3.09 10.89; Cu 2.53 3.09 10.89; Cu -1.26 -1.04 11.58; Cu 1.27 -1.04 11.58; Cu -3.78 -0.04 -11.13; Cu 3.80 -0.04 -11.13; Cu 0.01 2.01 -11.91; Cu -3.79 -1.04 11.58; Cu 3.80 -1.04 11.58; Cu -2.52 2.01 -11.91; Cu 2.54 2.01 -11.91; Cu 0.00 1.02 12.34; Cu 0.01 -4.18 -11.91; Cu -2.53 1.02 12.34; Cu 2.53 1.02 12.34; Cu -1.26 -2.12 -12.55; Cu 1.27 -2.12 -12.55; Cu -1.25 4.07 -12.55; Cu 1.27 4.07 -12.55; Cu 0.01 -0.05 -13.31; Cu 0.00 -5.17 12.33; Cu -1.26 3.08 13.07; Cu 1.27 3.08 13.07; Cu -1.26 -3.11 13.07; Cu 1.27 -3.11 13.07; Cu -2.52 -0.05 -13.32; Cu 2.54 -0.05 -13.31; Cu 0.00 -1.04 13.77; Cu -2.52 -1.04 13.77; Cu 2.53 -1.04 13.77; Cu -1.25 1.98 -14.16; Cu 1.28 1.98 -14.16; Cu -1.26 1.02 14.53; Cu 1.27 1.02 14.53; Cu 0.01 6.14 -13.31; Cu 0.00 5.15 13.77; Cu -1.25 -4.22 -14.16; Cu 1.27 -4.22 -14.16; Cu 0.01 -2.15 -14.68; Cu -2.52 -2.15 -14.68; Cu -3.79 1.02 14.53; Cu 2.54 -2.15 -14.68; Cu 3.80 1.02 14.53; Cu 0.01 4.04 -14.68; Cu -1.25 -0.11 -15.50; Cu 1.28 -0.11 -15.50; Cu 0.01 3.08 15.25; Cu 0.01 -3.11 15.25; Cu -2.52 3.08 15.25; Cu 2.53 3.08 15.25; Cu -3.78 -0.11 -15.50; Cu 3.81 -0.11 -15.50; Cu -1.26 -1.04 15.96; Cu 1.27 -1.04 15.96; Cu -3.79 -1.04 15.96; Cu 3.80 -1.04 15.96; Cu 0.01 1.85 -16.48; Cu 0.01 1.02 16.74; Cu -2.52 1.85 -16.48; Cu 2.54 1.85 -16.48; Cu -1.25 -2.26 -16.75; Cu 1.28 -2.26 -16.75; Cu -2.52 1.02 16.74; Cu 2.54 1.02 16.74; Cu 0.01 -4.34 -16.48; Cu -1.25 3.94 -16.75; Cu 1.28 3.94 -16.75; Cu 0.01 -5.17 16.74; Cu 0.01 -0.32 -17.69; Cu -1.26 3.08 17.43; Cu 1.27 3.08 17.43; Cu -1.26 -3.12 17.43; Cu 1.27 -3.12 17.43; Cu -2.52 -0.32 -17.69; Cu 2.54 -0.32 -17.69; Cu 0.01 -1.04 18.14; Cu -2.52 -1.04 18.14; Cu 2.54 -1.04 18.14; Cu 0.01 5.88 -17.69; Cu 0.01 5.15 18.14; Cu -1.25 1.50 -18.84; Cu 1.27 1.50 -18.84; Cu 0.01 -2.59 -18.79; Cu -1.25 1.02 18.97; Cu 1.27 1.02 18.97; Cu 0.01 3.61 -18.79; Cu -2.52 -2.59 -18.79; Cu 2.54 -2.59 -18.79; Cu -3.78 1.50 -18.84; Cu 3.80 1.50 -18.84; Cu -3.78 1.02 18.96; Cu 3.80 1.02 18.96; Cu 0.01 3.07 19.59; Cu 0.01 -3.12 19.59; Cu -1.25 -0.72 -19.85; Cu 1.27 -0.72 -19.85; Cu -2.52 3.07 19.59; Cu 2.54 3.07 19.59; Cu -3.78 -0.72 -19.85; Cu 3.80 -0.72 -19.85; Cu -1.25 -1.04 20.30; Cu 1.28 -1.04 20.30; Cu -3.78 -1.04 20.30; Cu 3.80 -1.04 20.30; Cu -1.25 -3.08 -20.83; Cu 1.27 -3.08 -20.83; Cu -1.25 3.11 -20.83; Cu 1.27 3.11 -20.83; Cu 0.01 0.98 -21.27; Cu -2.52 0.98 -21.27; Cu 2.54 0.98 -21.27; Cu 0.01 -5.21 -21.27"}, "run_times": ["relaxations with the learned potential PET-MAD, which propose the guest's sites, 3 runs (108 to 232 atoms): 167 to 565 s each on 16 vCPUs (AMD EPYC).", "r²SCAN relaxation, 4 runs (108 to 109 atoms): 95 to 295 s each on 8 vCPUs (AMD EPYC).", "r²SCAN single point, with a search for lower electronic states, in the DFT code, 2 runs (108 atoms): 354 to 816 s each on 16 vCPUs (AMD EPYC, Intel Xeon).", "PBEsol stresses of the perfect crystal, for its lattice, in the DFT code (1 atoms): 4 s on 16 vCPUs (AMD EPYC).", "PBEsol single point, with a search for lower electronic states, in the DFT code, 2 runs (108 atoms): 319 to 812 s each on 8 vCPUs (AMD EPYC, Intel Xeon).", "RPBE stresses of the perfect crystal, for its lattice, in the DFT code (1 atoms): 5 s on 16 vCPUs (AMD EPYC).", "RPBE single point, with a search for lower electronic states, in the DFT code, 2 runs (108 atoms): 466 to 928 s each on 8 vCPUs (AMD EPYC, Intel Xeon).", "r²SCAN relaxation, 2 runs (232 atoms): 411 to 412 s each on 16 vCPUs (AMD EPYC, Intel Xeon).", "r²SCAN relaxation, 7 runs (232 atoms): 602 to 1,401 s each on 32 vCPUs (AMD EPYC, AMD EPYC 9755, Intel Xeon, Intel Xeon 6975P-C).", "r²SCAN single point, with a search for lower electronic states, in the DFT code, 2 runs (232 atoms): 106 to 165 s each on one H200.", "r²SCAN single point, with a search for lower electronic states, in the DFT code, 10 runs (232 atoms): 75 to 146 s each on one H100.", "PBEsol single point, with a search for lower electronic states, in the DFT code, 4 runs (232 atoms): 51 to 98 s each on one H100.", "PBEsol single point, with a search for lower electronic states, in the DFT code (232 atoms): 39 s on one H200.", "RPBE single point, with a search for lower electronic states, in the DFT code, 3 runs (232 atoms): 59 to 92 s each on one H100.", "RPBE single point, with a search for lower electronic states, in the DFT code, 2 runs (232 atoms): 42 to 58 s each on one H200.", "r²SCAN relaxation (232 atoms): 22 s on one H200.", "r²SCAN relaxation, 5 runs (232 atoms): 25 to 59 s each on one H100."]}